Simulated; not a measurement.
{"material": "amorphous Si₄₇Y₂₅Al₁₈Ti₁₀ oxynitride with 36% N", "family": "silicate, aluminate and oxynitride glasses", "design": {"Al": 18, "Mg": 0, "Sr": 0, "La": 0, "Y": 25, "Sc": 0, "Ta": 0, "Ti": 10, "nitrogen": 36}, "nominal_atomic_percent": {"Si": 18.7, "Y": 9.95, "Al": 7.16, "Ti": 3.98, "O": 38.53, "N": 21.67}, "method": "One small cell of this glass, which a learned potential quenched from the melt. r²SCAN in the DFT code relaxed the atoms without spin, in a cell whose volume the potential had set, and HSE06 was run on the result. A gap lies between a cell's highest filled and lowest empty levels at Γ, so tail and defect states count. The formation energy is from the elements' crystals and O₂ and N₂ molecules, with no correction. The quench is many orders of magnitude faster than any real melt's, and the glass has no hydrogen or pores, so a deposited film may be denser or lighter. This composition may crystallise, unmix or lose nitrogen when it is really melted.", "check_against_measurements": "None of these values has been checked against measurements.", "atoms_in_the_cell": {"Al": 6, "N": 17, "O": 30, "Si": 15, "Ti": 3, "Y": 7}, "shows_crystalline_order": false, "formation_energy_ev_per_atom": -2.49, "r2scan_gap_ev": 2.205, "hse06_gap_ev": 3.348, "relaxation": {"converged": true, "steps": 7, "energy_change_ev": -0.174, "largest_force_left_ev_per_angstrom": 0.057}, "structure_from_the_learned_potential": {"cubic_cell_side_angstrom": 9.93, "positions_angstrom": {"Al": [[9.815, 1.762, 2.626], [0.273, 5.278, 1.536], [5.322, 2.999, 1.6], [5.411, 6.596, 9.228], [7.16, 9.313, 6.53], [7.381, 0.702, 2.113]], "N": [[1.503, 4.647, 0.229], [0.695, 8.981, 5.804], [9.323, 6.923, 1.027], [3.559, 2.108, 6.591], [8.959, 7.187, 4.465], [2.324, 4.055, 5.137], [6.594, 8.02, 5.241], [5.6, 1.19, 2.216], [1.346, 2.317, 1.767], [7.087, 6.15, 9.779], [6.857, 6.574, 2.745], [5.814, 1.553, 4.95], [2.936, 9.774, 8.124], [3.28, 1.469, 3.674], [1.008, 1.662, 6.706], [5.643, 0.23, 7.347], [3.686, 2.521, 0.952]], "O": [[1.413, 6.564, 5.281], [4.92, 8.255, 8.973], [4.064, 7.993, 6.38], [5.637, 5.624, 7.725], [9.204, 1.985, 9.023], [2.036, 2.448, 8.864], [9.546, 9.153, 9.213], [8.122, 4.201, 7.596], [9.731, 6.41, 7.904], [6.202, 3.151, 0.073], [5.874, 3.066, 7.127], [8.135, 2.11, 2.969], [8.374, 0.666, 6.078], [7.638, 9.19, 2.998], [1.983, 7.276, 9.584], [0.361, 1.446, 4.328], [8.563, 4.584, 1.632], [7.662, 8.043, 7.661], [7.261, 0.41, 0.275], [9.623, 4.446, 5.503], [5.353, 4.272, 2.748], [9.407, 0.496, 1.417], [4.56, 9.114, 3.946], [4.667, 6.35, 4.413], [6.648, 4.816, 4.948], [4.106, 5.735, 0.087], [2.961, 9.928, 1.315], [2.631, 5.488, 7.801], [1.247, 8.317, 3.179], [0.946, 5.151, 3.104]], "Si": [[0.558, 7.853, 4.537], [8.838, 0.629, 9.753], [5.896, 5.472, 3.631], [4.377, 9.057, 7.635], [4.886, 0.823, 3.741], [2.411, 1.364, 7.647], [7.578, 7.814, 3.782], [2.148, 3.082, 0.475], [4.937, 7.909, 4.943], [5.214, 1.68, 6.514], [2.599, 5.771, 9.443], [2.81, 1.455, 2.053], [7.834, 6.029, 1.391], [1.021, 5.038, 4.69], [0.076, 0.578, 5.774]], "Ti": [[2.225, 2.268, 5.083], [8.706, 7.339, 9.09], [6.631, 4.194, 8.586]], "Y": [[1.655, 7.666, 7.34], [7.708, 2.814, 5.018], [4.147, 4.628, 6.369], [0.266, 3.658, 7.892], [1.077, 8.661, 1.13], [8.052, 6.147, 6.265], [4.927, 0.478, 0.127]]}}, "structure_relaxed_by_dft": {"cubic_cell_side_angstrom": 9.93, "positions_angstrom": {"Al": [[9.842, 1.727, 2.618], [0.244, 5.266, 1.536], [5.336, 3.023, 1.595], [5.409, 6.591, 9.188], [7.154, 9.322, 6.542], [7.404, 0.68, 2.09]], "N": [[1.494, 4.644, 0.23], [0.7, 8.983, 5.808], [9.319, 6.924, 1.015], [3.529, 2.092, 6.56], [8.954, 7.174, 4.488], [2.315, 4.048, 5.097], [6.603, 8.016, 5.251], [5.632, 1.192, 2.207], [1.375, 2.314, 1.784], [7.082, 6.145, 9.767], [6.862, 6.595, 2.744], [5.832, 1.618, 4.95], [2.912, 9.777, 8.122], [3.325, 1.5, 3.683], [0.985, 1.675, 6.711], [5.617, 0.236, 7.319], [3.709, 2.526, 0.928]], "O": [[1.411, 6.561, 5.296], [4.889, 8.249, 8.955], [4.054, 7.988, 6.383], [5.636, 5.625, 7.682], [9.223, 1.967, 9.057], [2.049, 2.456, 8.862], [9.597, 9.146, 9.176], [8.109, 4.159, 7.617], [9.696, 6.401, 7.947], [6.275, 3.189, 0.104], [5.78, 3.066, 7.208], [8.162, 2.096, 2.947], [8.369, 0.67, 6.059], [7.679, 9.209, 3.028], [2.015, 7.266, 9.559], [0.376, 1.446, 4.335], [8.535, 4.585, 1.628], [7.644, 8.068, 7.681], [7.295, 0.357, 0.259], [9.617, 4.446, 5.526], [5.337, 4.302, 2.736], [9.449, 0.458, 1.422], [4.59, 9.15, 3.984], [4.657, 6.369, 4.402], [6.642, 4.821, 4.933], [4.114, 5.696, 0.038], [2.999, 0.011, 1.336], [2.596, 5.451, 7.787], [1.224, 8.313, 3.188], [0.885, 5.151, 3.116]], "Si": [[0.55, 7.844, 4.551], [8.882, 0.597, 9.766], [5.894, 5.494, 3.617], [4.356, 9.067, 7.626], [4.914, 0.852, 3.74], [2.381, 1.369, 7.645], [7.592, 7.825, 3.789], [2.154, 3.082, 0.477], [4.944, 7.915, 4.953], [5.195, 1.691, 6.502], [2.598, 5.755, 9.428], [2.851, 1.478, 2.073], [7.833, 6.041, 1.385], [1.003, 5.041, 4.697], [0.071, 0.577, 5.785]], "Ti": [[2.204, 2.255, 5.061], [8.691, 7.359, 9.108], [6.619, 4.191, 8.591]], "Y": [[1.631, 7.673, 7.356], [7.738, 2.828, 4.952], [4.117, 4.581, 6.353], [0.259, 3.654, 7.907], [1.119, 8.633, 1.145], [7.992, 6.182, 6.293], [4.9, 0.453, 0.163]]}}, "run_times": ["a learned potential's quench at 7 K/ps in LAMMPS, 4 melts to a run, 4 runs (402 atoms): 3,453 to 3,604 s each on 4 vCPUs (Intel Xeon).", "a learned potential's quench of 6 small cells in LAMMPS (78 atoms): 237 s on 4 vCPUs (AMD EPYC).", "r²SCAN relaxation, 6 runs (78 to 83 atoms): 25 to 82 s each on 16 vCPUs (AMD EPYC, Intel Xeon).", "r²SCAN single point, 6 runs (78 to 83 atoms): 7 to 21 s each on 16 vCPUs (AMD EPYC, Intel Xeon).", "HSE06 single point, 6 runs (78 to 83 atoms): 13 to 30 s each on 16 vCPUs (AMD EPYC, Intel Xeon)."]}